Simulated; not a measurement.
{"series": "Mo clusters on bare InP(110)", "what_changes": "the number of atoms", "about": "These values are gathered from the members' own records, and the series may have further members that aren't given here. A pair of members is compared in the methods that have both. The methods disagree on it if two put it in opposite orders, each by more than any stated margin, and it's otherwise too close to tell if one is within that margin. Signs are counted likewise. A percentage is null where the mean size is within the margin. Agreement between methods doesn't show that they're right.", "quantities": [{"quantity": "energy per atom over the bulk metal, in eV", "methods_and_checks": ["Slab DFT in our DFT code, on the lowest flat and heaped clusters that a search with learned potentials and DFT found. Each semilocal method relaxed those, and any hybrid's or VASP's values are single points. A positive binding is a gain. One that breaks or much stretches a bond of the slab counts as reacted, and is used only where no other was found, or where most clusters react. A cluster is heaped if an atom sits on top of others, or stands over 1.2 Å above one and clearly further from the slab, so an upright one counts. Any other is called flat, and can be tilted, puckered or even three-dimensional. Either may be a saddle. This method missed our own marks against measurements. In r²SCAN+rVV10, dimers' binding on metals had a median error of 47% (0.09 eV; always guessing the measured median gives 34%), too strong in 6 of 14, with the right sign in 10 of 11 changes over 0.1 eV. Lone atoms' binding, nearly all on metals, had a median error of 26% (0.53 eV; always guessing the measured median gives 15%), too strong in 21 of 26, with the right sign in 48 of 62 changes over 0.1 eV. Whether the flat cluster of six is the lower gave the observed wetting in 50 of 59 pairs, and wrongly said 'wets' in 9 and 'does not wet' in 0, while guessing that metals alone are wetted gets 50. No nitride, silica or passivated face was among these. The search can miss a form's lowest cluster, and the slab, its mesh or a sheet's cell can be too small. A search of twice the effort from another seed, on 25 random pairs whose surface mostly stays intact, ended over 0.1 eV lower for 8 of 129 structures and as much higher for 1 (by at most 1.2 eV, or 11% of that one's binding against free atoms). It found 6 forms that the first hadn't, and missed 3. With a denser mesh (and a metal one layer thicker) or a wider sheet, the binding per atom of 12 clusters of four against free atoms moved by at most 0.09 eV (2%). Heaped less flat moved by at most 0.11 eV (10% of its mean size), but for one case whose new search missed the lowest heap, by 2.0 eV."], "members": [{"member": "2 atoms", "note": "The cluster that the energies use lies wholly beneath the slab's top layer, so they say nothing of how the metal binds to this surface or wets it. The surface reacts, and a lower structure may well have been missed.", "r²SCAN+rVV10": 1.64, "PBEsol": 1.34, "rev-vdW-DF2": 1.44}, {"member": "3 atoms", "note": "The cluster that the energies use lies wholly beneath the slab's top layer, so they say nothing of how the metal binds to this surface or wets it. The surface reacts, and a lower structure may well have been missed.", "r²SCAN+rVV10": 1.41, "PBEsol": 1.16}], "agreement": {"margin": 0.04, "all methods": {"on_each_member's_sign": {"agree": 2, "disagree": 0}, "on_each_pair's_order": {"agree": 1, "disagree": 0}}, "PBEsol against r²SCAN+rVV10": {"on_each_member's_sign": {"agree": 2, "disagree": 0}, "on_each_pair's_order": {"agree": 1, "disagree": 0}, "mean_difference": -0.275, "mean_absolute_difference_as_percent_of_the_mean_size": 18.0, "mean_absolute_difference_in_changes_between_members_as_percent_of_their_mean_size": 21.7}}}]}